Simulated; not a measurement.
{"formula": "TiNb2S4", "space_group": "C2/m", "property": "plasma frequency and Fermi velocity", "method": {"name": "r²SCAN", "program": "The DFT code and BoltzTraP2 26.3.1", "known_error": "In our tests on 28 metals, its plasma frequencies missed the measured ones by 13% in the median and were mostly too high, most of all in the magnets Fe and FeSn, at 1.7 and 2.6 times the measured."}, "notes": ["BoltzTraP2 interpolated the bands from 463 irreducible k-points. The sums over the Fermi surface are at 300 K, without spin–orbit coupling. The plasma frequency is Drude's, unscreened. All electrons are taken to have one mean free path λ, which isn't calculated. Correlations that make electrons heavier are left out.", "These are the figures of the magnetic order that is given, and can change much with that order.", "The remaining notes are on the crystal's structure and ground state.", "Without a U, r²SCAN can turn an insulating sulfide or selenide with moments into a metal, as r²SCAN did GaV₄S₈ in our tests, though most such metals had no gap in HSE06 either.", "r²SCAN can give a metal moments that are too large, or that the real one lacks, and can choose the wrong order."], "structure": {"cell": {"a": 13.316, "b": 3.376, "c": 6.053, "beta": 114.77}, "sites": [["Ti", "2a", 0, 0, 0], ["Nb", "4i", 0.259, 0, 0.3183], ["S", "4i", 0.1055, 0, 0.4435], ["S", "4i", 0.3635, 0, 0.0202]], "relaxed_in": "r²SCAN", "starting_structure": "a guess, made by putting other elements into a known structure and scaling its cell"}, "values": {"plasma_frequency_eV": 2.04, "rms_fermi_velocity_1e5_m_per_s": 3.08, "resistivity_times_mean_free_path_1e-16_ohm_m2": 39.8, "lowest_plasma_frequency_eV": 1.07, "highest_plasma_frequency_eV": 2.77, "resistivity_times_mean_free_path_along_best_axis_1e-16_ohm_m2": 24.4, "resistivity_times_mean_free_path_along_worst_axis_1e-16_ohm_m2": 107, "spin_polarisation_of_current_percent": 6}, "ground_state": {"method": "r²SCAN", "program": "dft", "energy_above_hull_meV_per_atom": 33, "magnetic_order": "ferromagnetic"}, "notes_on_the_results": {"notes": ["The plasma frequency is 2.77 eV along b, 1.93 at 28° from the normal to the ab plane and 1.07 at 9° from [10−1], with a root mean square of 2.04.", "The resistivity times λ is 24.4 × 10⁻¹⁶ Ω m² along b, 39.7 at 28° from the normal to the ab plane and 107 at 8° from [10−1], with a harmonic mean of 39.8.", "The mean plasma frequency is 1.49 eV for the majority spin and 1.40 eV for the minority spin, which add in squares. In these sums the two spins have 0.22 and 0.07 states per eV and atom, with root-mean-square velocities of 2.58 and 4.24 × 10⁵ m/s. With one relaxation time, the current's spin polarisation is 6%, in favour of the majority spin."]}, "run_times": {"this_property": ["r²SCAN single point with band energies, 3 runs (7 atoms, 960 k-points, spin-polarised): from 18 s (bands at 463 k-points) to 21 s (bands at 320 k-points) on 16 vCPUs (AMD EPYC), summing to 59 s.", "BoltzTraP2, band interpolation and Boltzmann transport, 2 runs (7 atoms, 8 bands): 4 s (176 irreducible k-points) and 5 s (463 irreducible k-points) on 4 vCPUs (AMD EPYC).", "Together these used 16 vCPU-minutes."]}}